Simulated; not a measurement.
{"property": "the segregation of a surface solute to a step, and its effect on the step's energy", "crystal": "fcc Cu", "terrace": "(111)", "step": "the B step (close-packed, with a triangular microfacet)", "guest": "Pb", "series": ["Solutes at the B step (close-packed, with a triangular microfacet) on Cu(111), by the guest", "Pb as a solute at steps, by the surface and its step"], "method": "Plane-wave PAW DFT in VASP 6.6.1, in r²SCAN+rVV10, PBEsol and RPBE, with the datasets Cu and Pb_d (made for PBE), a cutoff of 400 eV and 0.3 eV of first-order Methfessel–Paxton smearing, from which the energies are extrapolated to none. In rVV10, b is 11.95. PBEsol relaxed the atoms, keeping their symmetry, until no force passed 0.019 eV/Å, with rough real-space projectors and 8 k-points in the whole zone. Each method's energy is a single point on that structure, stretched to the method's own bulk lattice, on 40 k-points in PBEsol and as dense a mesh in the others. The runs have no spin. There is no spin–orbit, zero-point or thermal term. No reconstruction was tried, though some real faces and edges have one. The slab is a (332) vicinal face of 81 atoms, about 5 layers thick with its lowest 39 atoms held, whose terraces are 11.7 Å wide. It has one guest in each 7.6 Å along the steps. The k-mesh is about 1.4 times as dense each way as our usual one. All sites share that cell and k-mesh, and the single points have a dipole correction.", "definitions": "The guest took the place of one Cu atom in the top layer: in the terrace's middle, in the step's edge, or in its foot, which is the lower terrace's first bare row. It was also added against the step, where the next row would begin, and in each sort of hollow in the terrace's middle. Those slabs have one more Cu atom, which is counted at the bulk metal's energy, as if it came from a kink. Deeper sites, kinks and pairs of guests weren't tried, and any of them may lie lower. The binding is the lowest energy in the terrace's middle less the lowest at the step, so a positive one means that the guest gathers at steps. The ratio of occupancies is the Boltzmann factor of that alone, for dilute guests in equilibrium. The change in the step's energy is for moving one guest from the terraces to each 7.6 Å of step. Distances are PBEsol's, with the edge and the terrace's plane taken at the unrelaxed sites, and neighbours' coordinates are along the step, across it towards the lower terrace, and up from the terrace. A change in the work function is from the clean slab's, is converged only to about 0.04 eV, and is left out where a run's density hadn't settled enough for that.", "known_errors": "This method missed our check against 30 observations of whether a guest gathers at steps, which asked it to beat always guessing steps. The sign of r²SCAN+rVV10's binding was right in 27 of the 29 that it was run on, and PBEsol's and RPBE's in 28 of 30, exactly as many as by that guess. Every wrong sign was that of a binding within about 0.06 eV of zero, and r²SCAN+rVV10's for Fe in Pt compared unlike magnetic states. The test is weak: only two of the observed guests stay on terraces, several were seen as rows and not as single atoms, and it doesn't test the binding's size. Those counts are for our usual k-mesh. On a denser one, r²SCAN+rVV10's binding of S on Cu(100) goes from just under zero to 0.02 eV, which makes that sign wrong too. The cell's size is the largest numerical error that we found. In PBEsol tests of guests on Cu, Mo and Ru, terraces about 1.5 times as wide moved the binding by 0.01 to 0.12 eV, which is 5 to 40% of those over 0.1 eV. From five to seven layers, that of Cu in Mo ranged from 0.30 to 0.35 eV. From five to eight, that of In in Cu fell from 0.13 to 0.09 eV, though on a denser k-mesh only from 0.11 to 0.10. Denser meshes moved four guests' bindings by at most 0.02 eV (17%), but that of S on a thinner slab of Cu(100) from 0.03 to 0.06 eV. For 40 guests on Cu and Ag that we chose for their sensitivity to the mesh, one 1.4 times as dense each way as our usual one moved the bindings by a median of 0.03 eV and by at most 0.05 eV, and those over 0.1 eV by 4 to 30%. On Al, a mesh 1.7 times as dense each way as our usual one moved them by up to 0.05 eV, which took that of Ag from 0.25 to 0.20 eV (20%). Relaxing in each method moved those of In and O on Cu, which have no spin, by under 0.01 eV (5%). In r²SCAN+rVV10 it lowered that of Mo in Cu, whose moment differs between methods, by 0.03 eV (19%). Randomly moved starts found no lower site in four cases.", "binding_to_the_step_eV": {"r²SCAN+rVV10": 0.34, "PBEsol": 0.33, "RPBE": 0.29}, "agreement": "The methods agree on its sign, and their range is 15% of their mean.", "energies_relative_to_that_in_the_terrace_eV": {"in the edge": {"r²SCAN+rVV10": -0.34, "PBEsol": -0.33, "RPBE": -0.29}, "in the foot": {"r²SCAN+rVV10": 1.4, "PBEsol": 1.28, "RPBE": 1.14}, "added against the step": {"r²SCAN+rVV10": -0.19, "PBEsol": -0.17, "RPBE": -0.17}, "added on the terrace": {"r²SCAN+rVV10": 0.39, "PBEsol": 0.43, "RPBE": 0.28}}, "lowest_at_the_step": {"r²SCAN+rVV10": "in the edge", "PBEsol": "in the edge", "RPBE": "in the edge"}, "check_of_the_k_mesh": "On the relaxations' mesh, which is about 2.1 times as coarse each way, PBEsol's binding changes by -186 meV (57%), and its energies relative to the terrace by up to 186 meV.", "log10_of_the_ratio_of_the_best_step_site's_occupancy_to_the_best_terrace_site's": {"25 °C": {"r²SCAN+rVV10": 5.7, "PBEsol": 5.6, "RPBE": 4.9}, "200 °C": {"r²SCAN+rVV10": 3.6, "PBEsol": 3.5, "RPBE": 3.1}, "400 °C": {"r²SCAN+rVV10": 2.5, "PBEsol": 2.5, "RPBE": 2.2}}, "change_in_the_step's_energy_at_this_coverage_meV_per_ang": {"r²SCAN+rVV10": -44, "PBEsol": -43, "RPBE": -37}, "clean_step_energy_from_thicker_slabs_meV_per_ang": {"r²SCAN+rVV10": 125, "PBEsol": 119, "RPBE": 84}, "sites": [{"site": 1, "place": "in the terrace", "nearest_atoms": "6 Cu of the terrace at 2.70 to 2.71 Å and 3 Cu beneath the surface at 3.23 to 3.24 Å", "above_the_terrace's_plane_ang": 0.83, "energy_relative_to_that_in_the_terrace_eV": {"r²SCAN+rVV10": 0.0, "PBEsol": 0.0, "RPBE": 0.0}, "neighbours_from_the_guest_ang": ["Cu 2.56 -0.01 -0.87", "Cu -2.56 -0.01 -0.87", "Cu 1.29 2.21 -0.88", "Cu -1.29 2.21 -0.88", "Cu 1.29 -2.23 -0.84", "Cu -1.29 -2.23 -0.84", "Cu 1.25 0.69 -2.90", "Cu -1.25 0.69 -2.90", "Cu 0.00 -1.48 -2.89"]}, {"site": 2, "place": "in the edge", "nearest_atoms": "2 Cu of the edge at 2.65 Å, 2 Cu of the foot at 2.84 Å, 2 Cu of the terrace at 2.84 Å and 1 Cu beneath the surface at 3.02 Å", "beyond_the_edge_ang": 0.25, "above_the_edge_ang": 0.42, "energy_relative_to_that_in_the_terrace_eV": {"r²SCAN+rVV10": -0.34, "PBEsol": -0.33, "RPBE": -0.29}, "neighbours_from_the_guest_ang": ["Cu 2.57 -0.35 -0.55", "Cu -2.57 -0.35 -0.55", "Cu -1.27 -2.49 -0.49", "Cu 1.27 -2.49 -0.49", "Cu -1.26 0.54 -2.49", "Cu 1.26 0.54 -2.49", "Cu 0.00 -1.67 -2.52"]}, {"site": 3, "place": "in the foot", "nearest_atoms": "2 Cu of the terrace at 2.54 Å, 2 Cu of the edge at 2.56 Å, 2 Cu of the foot at 2.64 Å and 4 Cu beneath the surface at 2.89 to 2.94 Å", "beyond_the_edge_ang": 1.05, "above_the_edge_ang": -1.5, "energy_relative_to_that_in_the_terrace_eV": {"r²SCAN+rVV10": 1.4, "PBEsol": 1.28, "RPBE": 1.14}, "change_in_the_work_function_eV": {"PBEsol": 0.02}, "neighbours_from_the_guest_ang": ["Cu 1.34 2.07 -0.64", "Cu -1.34 2.07 -0.64", "Cu 1.36 -1.37 1.68", "Cu -1.36 -1.37 1.68", "Cu 2.57 -0.27 -0.51", "Cu -2.57 -0.27 -0.51", "Cu 1.28 -2.53 -0.56", "Cu -1.28 -2.53 -0.56", "Cu 1.27 0.41 -2.62", "Cu -1.27 0.41 -2.62", "Cu 0.00 -1.76 -2.60"]}, {"site": 4, "place": "added against the step", "nearest_atoms": "2 Cu of the terrace at 2.72 Å, 2 Cu of the edge at 2.77 Å and 1 Cu of the foot at 2.84 Å", "beyond_the_edge_ang": 2.35, "above_the_edge_ang": 0.23, "energy_relative_to_that_in_the_terrace_eV": {"r²SCAN+rVV10": -0.19, "PBEsol": -0.17, "RPBE": -0.17}, "change_in_the_work_function_eV": {"PBEsol": -0.17}, "neighbours_from_the_guest_ang": ["Cu -1.28 0.62 -2.31", "Cu 1.28 0.62 -2.31", "Cu -1.26 -2.44 -0.32", "Cu 1.26 -2.44 -0.32", "Cu 0.00 -1.60 -2.34"]}, {"site": 5, "place": "added on the terrace, in an hcp hollow", "nearest_atoms": "3 Cu of the terrace at 2.64 to 2.70 Å", "above_the_terrace's_plane_ang": 2.13, "energy_relative_to_that_in_the_terrace_eV": {"r²SCAN+rVV10": 0.39, "PBEsol": 0.43, "RPBE": 0.28}, "neighbours_from_the_guest_ang": ["Cu -1.31 -0.63 -2.20", "Cu 1.31 -0.63 -2.20", "Cu 0.00 1.57 -2.19"]}, {"site": 6, "place": "added on the terrace, in an fcc hollow", "nearest_atoms": "3 Cu of the terrace at 2.65 to 2.66 Å", "above_the_terrace's_plane_ang": 2.13, "energy_above_this_place's_lowest_in_the_relaxations_eV": {"PBEsol": 0.02}}], "clean_slab_in_PBEsol": {"work_function_eV": 4.75, "atom_of_the_terrace": {"neighbours_within_3.0_ang": 9, "filled_d_states'_centre_relative_to_the_Fermi_level_eV": -2.59}, "atom_of_the_foot": {"neighbours_within_3.0_ang": 11, "filled_d_states'_centre_relative_to_the_Fermi_level_eV": -2.82}, "atom_of_the_edge": {"neighbours_within_3.0_ang": 7, "filled_d_states'_centre_relative_to_the_Fermi_level_eV": -2.44}}, "bulk_lattices_ang": {"r²SCAN+rVV10": {"a": 3.571}, "PBEsol": {"a": 3.57}, "RPBE": {"a": 3.677}}, "doubts": ["Some of these results are doubtful; see the notes after them."], "notes_on_the_results": {"doubts": ["The binding is unusually sensitive to the k-mesh."]}, "run_times": ["r²SCAN+rVV10 fit of a bulk lattice, in VASP (1 atoms): 269 s on 16 vCPUs (AMD EPYC).", "PBEsol fit of a bulk lattice, in VASP (1 atoms): 50 s on 16 vCPUs (AMD EPYC).", "RPBE fit of a bulk lattice, in VASP (1 atoms): 55 s on 16 vCPUs (AMD EPYC).", "PBEsol relaxation of a slab, in VASP (27 atoms): 444 s on 16 vCPUs (AMD EPYC).", "PBEsol relaxation of a slab, in VASP, 6 runs (81 to 82 atoms): 593 to 2,925 s each on 32 vCPUs (AMD EPYC, Intel Xeon).", "PBEsol single point of a slab, in VASP, 6 runs (81 to 82 atoms): 875 to 2,468 s each on 32 vCPUs (AMD EPYC, Intel Xeon).", "r²SCAN+rVV10 single point of a slab, in VASP, 5 runs (81 to 82 atoms): 1,702 to 7,258 s each on 32 vCPUs (AMD EPYC, Intel Xeon).", "RPBE single point of a slab, in VASP, 5 runs (81 to 82 atoms): 949 to 1,775 s each on 32 vCPUs (AMD EPYC, Intel Xeon)."]}